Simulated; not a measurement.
{"formula": "BaPdPt2", "space_group": "R-3m", "property": "orbital make-up of the electronic states", "method": {"name": "r²SCAN, with Löwdin's projections of the states", "program": "our DFT code", "known_error": "In our tests on 61 crystals, our DFT code and VASP agreed within 0.05 eV on a centre and 1 point on a share nine times in ten, but another choice of orbitals often changes a share by 10 to 60% of itself, and typically moves a centre by 0.1 eV, or by 0.3 for an early metal's d and 0.7 for a metal's p."}, "notes": ["Our DFT code projects the states on free atoms' orbitals, made orthogonal by Löwdin's method, and our own script averages over energy, so counts and shares are approximate.", "A shell's centre is the mean energy of the middle 80% of its filled states, over all its element's atoms, and its marks are the means around their 10% and 90% points. Its count includes its share of the bonds, so a formally empty shell has one too.", "Energies are from the Fermi level, and states are counted down to −12 eV, or −17 for Ba 5p. A shell may have gaps between its marks, so its centre is a mean and needn't be a level. Weight in a distant band can pull a mark far out, and the centre too.", "Densities of states are of both spins, and are converged to about 5%, except beside narrow peaks and in dips. Those at the Fermi level are averaged over about 0.1 eV, so beside a steep edge they take in its tail.", "The rest of the states lies in shells that aren't named, such as most elements' outer s, or in no orbital, as between the atoms. Most metals' empty p shells aren't projected on, so their neighbours' counts and shares take in part of that weight.", "The empty d shell of Ba is projected on for the shares, and not for the counts.", "The d shell of Ba is wide enough to take in part of the neighbours' states, so its weight at the Fermi level can be too high.", "These states are calculated without spin–orbit coupling, which would split Ba 5p and Pt 5d."], "values": {"filled_shells": {"Ba 5p": {"electrons_per_atom": 6.0, "centre_eV": -13.08, "lower_mark_eV": -13.8, "upper_mark_eV": -11.5}, "Pd 4d": {"electrons_per_atom": 9.4, "centre_eV": -2.49, "lower_mark_eV": -4.4, "upper_mark_eV": -0.9}, "Pt 5d": {"electrons_per_atom": 9.1, "centre_eV": -2.84, "lower_mark_eV": -4.7, "upper_mark_eV": -1.0}}, "states_at_the_fermi_level_per_eV_per_atom": 0.64, "mean_states_per_eV_per_atom_in_ranges_from_the_fermi_level": {"−1.5 to 0 eV": 1.06, "−0.3 to 0 eV": 0.58, "0 to 0.3 eV": 0.54, "0 to 1.5 eV": 0.36}, "shares_at_the_fermi_level_percent": {"Pt 5d": 58, "Pd 4d": 31, "Ba 5d": 4, "the rest": 7}, "states_at_the_fermi_level_per_eV_per_atom_of_its_element": {"Ba 5d": 0.099, "Pd 4d": 0.8, "Pt 5d": 0.74}}, "structure": {"cell": {"a": 5.545, "c": 27.383}, "sites": [["Ba", "3a", 0, 0, 0], ["Ba", "6c", 0, 0, 0.1405], ["Pd", "3b", 0, 0, 0.5], ["Pd", "6c", 0, 0, 0.3317], ["Pt", "18h", 0.1668, 0.8332, 0.415]], "relaxed_in": "r²SCAN", "starting_structure": "a guess, made by putting other elements into another crystal's structure, and relaxing or resizing it with learned potentials"}, "ground_state": {"method": "r²SCAN", "program": "our DFT code", "energy_above_hull_meV_per_atom": 0, "magnetic_order": "none"}, "notes_on_the_results": {"notes": ["Within 1.5 eV of the Fermi level the density of states, per eV and atom and averaged over about 0.1 eV, is highest (2.13) at the lower end of that range. Within 1.5 eV of the Fermi level it is lowest (0.24) at +0.75 eV."]}, "run_times": {"this_property": ["Our DFT code, r²SCAN single point with density of states, 2 runs (12 atoms, 8×8×8 k-mesh, 14×14×14 k-mesh for the density of states): 58 to 92 s each on 16 vCPUs (Intel Xeon).", "Of these, the runs added for the analysis of the shells (methods run: r²SCAN) used 15 vCPU-minutes.", "Of these, the runs added for the analysis of the Fermi level (methods run: r²SCAN) used 25 vCPU-minutes.", "A calculation may also rest on runs that weren't added for it."]}}